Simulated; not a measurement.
{"series": "Ordered monolayers: R–PO(OH)₂ → RPO₃H* + ½ H₂; bare Mo(110); 3.58 molecules per nm²", "what_changes": "the tail", "about": "These values are gathered from the members' own records, and the series may have further members that aren't given here. A pair of members is compared in the methods that have both. The methods disagree on it if two put it in opposite orders, each by more than any stated margin, and it's otherwise too close to tell if one is within that margin. Signs are counted likewise. A percentage is null where the mean size is within the margin. Agreement between methods doesn't show that they're right.", "quantities": [{"quantity": "the energy of the equation, per molecule, in eV", "methods_and_checks": ["Plane-wave PAW DFT in VASP 6.6.1, at 0 K with no vibrations. rev-vdW-DF2 relaxed the structures, and r²SCAN+rVV10, optB88-vdW and BEEF-vdW are single points on those. These calculations missed our marks against measured monolayers, as their changes of work function are off by 69 to 87%, mostly too negative, and their energies are unchecked. A second, harder search of 55 random layers found a packing over 0.1 eV lower for 3 of them, by up to 0.3 eV (16%). It moved their changes of work function, which depend strongly on the packing, by about 0.14 eV (12%) on average, and by up to 1.6 eV."], "members": [{"member": "R = ethyl", "rev-vdW-DF2": -2.79, "r²SCAN+rVV10": -2.98, "optB88-vdW": -2.92, "BEEF-vdW": -2.28}, {"member": "R = butyl", "rev-vdW-DF2": -2.96, "r²SCAN+rVV10": -3.15, "optB88-vdW": -3.19, "BEEF-vdW": -2.52}, {"member": "R = 1H,1H,2H,2H-perfluorohexyl", "rev-vdW-DF2": -3.09, "r²SCAN+rVV10": -3.36, "optB88-vdW": -3.47, "BEEF-vdW": -2.78}, {"member": "R = pentafluorophenyl", "rev-vdW-DF2": -3.08, "r²SCAN+rVV10": -3.31, "optB88-vdW": -3.35, "BEEF-vdW": -2.65}, {"member": "R = phenyl", "note": "A ring has leant over, and binds the metal through its own carbons, so its values are unlike an upright layer's, which in BEEF-vdW is often the lower. A proton has passed between the cell's heads, which hold 0 and 2 acidic H, so the equation gives only their average form.", "rev-vdW-DF2": -3.5, "r²SCAN+rVV10": -3.76, "optB88-vdW": -3.55, "BEEF-vdW": -2.52}, {"member": "R = benzyl", "rev-vdW-DF2": -3.08, "r²SCAN+rVV10": -3.32, "optB88-vdW": -3.33, "BEEF-vdW": -2.4}, {"member": "R = octyl", "rev-vdW-DF2": -3.27, "r²SCAN+rVV10": -3.45, "optB88-vdW": -3.62, "BEEF-vdW": -2.8}, {"member": "R = 1H,1H,2H,2H-perfluorodecyl", "rev-vdW-DF2": -3.36, "r²SCAN+rVV10": -3.72, "optB88-vdW": -3.97, "BEEF-vdW": -3.17}, {"member": "R = 11-aminoundecyl", "rev-vdW-DF2": -3.61, "r²SCAN+rVV10": -3.84, "optB88-vdW": -4.12, "BEEF-vdW": -2.92}, {"member": "R = 11-hydroxyundecyl", "rev-vdW-DF2": -3.51, "r²SCAN+rVV10": -3.73, "optB88-vdW": -4.0, "BEEF-vdW": -2.9}, {"member": "R = undec-10-enyl", "rev-vdW-DF2": -3.48, "r²SCAN+rVV10": -3.7, "optB88-vdW": -3.94, "BEEF-vdW": -2.87}, {"member": "R = undecyl", "rev-vdW-DF2": -3.5, "r²SCAN+rVV10": -3.71, "optB88-vdW": -3.97, "BEEF-vdW": -2.82}, {"member": "R = 12,12,12-trifluorododecyl", "rev-vdW-DF2": -3.68, "r²SCAN+rVV10": -3.89, "optB88-vdW": -4.21, "BEEF-vdW": -3.15}, {"member": "R = biphenyl-4-yl", "rev-vdW-DF2": -3.34, "r²SCAN+rVV10": -3.55, "optB88-vdW": -3.71, "BEEF-vdW": -2.72}, {"member": "R = dodecyl", "rev-vdW-DF2": -3.6, "r²SCAN+rVV10": -3.82, "optB88-vdW": -4.11, "BEEF-vdW": -2.91}, {"member": "R = octadecyl", "rev-vdW-DF2": -4.13, "r²SCAN+rVV10": -4.39, "optB88-vdW": -4.87, "BEEF-vdW": -3.23}], "agreement": {"margin": 0.1, "all methods": {"on_each_member's_sign": {"agree": 16, "disagree": 0}, "on_each_pair's_order": {"agree": 73, "disagree": 11, "too_close_to_tell": 36}}, "r²SCAN+rVV10 against rev-vdW-DF2": {"on_each_member's_sign": {"agree": 16, "disagree": 0}, "on_each_pair's_order": {"agree": 94, "disagree": 0, "too_close_to_tell": 26}, "mean_difference": -0.231, "mean_absolute_difference_as_percent_of_the_mean_size": 6.9, "mean_absolute_difference_in_changes_between_members_as_percent_of_their_mean_size": 11.9}, "optB88-vdW against rev-vdW-DF2": {"on_each_member's_sign": {"agree": 16, "disagree": 0}, "on_each_pair's_order": {"agree": 94, "disagree": 2, "too_close_to_tell": 24}, "mean_difference": -0.397, "mean_absolute_difference_as_percent_of_the_mean_size": 11.8, "mean_absolute_difference_in_changes_between_members_as_percent_of_their_mean_size": 56.0}, "BEEF-vdW against rev-vdW-DF2": {"on_each_member's_sign": {"agree": 16, "disagree": 0}, "on_each_pair's_order": {"agree": 74, "disagree": 11, "too_close_to_tell": 35}, "mean_difference": 0.584, "mean_absolute_difference_as_percent_of_the_mean_size": 17.3, "mean_absolute_difference_in_changes_between_members_as_percent_of_their_mean_size": 60.9}}}, {"quantity": "the change of work function, in eV", "methods_and_checks": ["Plane-wave PAW DFT in VASP 6.6.1, at 0 K with no vibrations. rev-vdW-DF2 relaxed the structures, and r²SCAN+rVV10, optB88-vdW and BEEF-vdW are single points on those. These calculations missed our marks against measured monolayers, as their changes of work function are off by 69 to 87%, mostly too negative, and their energies are unchecked. A second, harder search of 55 random layers found a packing over 0.1 eV lower for 3 of them, by up to 0.3 eV (16%). It moved their changes of work function, which depend strongly on the packing, by about 0.14 eV (12%) on average, and by up to 1.6 eV."], "members": [{"member": "R = ethyl", "rev-vdW-DF2": -2.13, "r²SCAN+rVV10": -2.22, "optB88-vdW": -2.1, "BEEF-vdW": -1.98}, {"member": "R = butyl", "rev-vdW-DF2": -1.81, "r²SCAN+rVV10": -1.92, "optB88-vdW": -1.8, "BEEF-vdW": -1.69}, {"member": "R = 1H,1H,2H,2H-perfluorohexyl", "rev-vdW-DF2": -0.17, "r²SCAN+rVV10": -0.24, "optB88-vdW": -0.15, "BEEF-vdW": -0.02}, {"member": "R = pentafluorophenyl", "rev-vdW-DF2": -0.8, "r²SCAN+rVV10": -0.96, "optB88-vdW": -0.76, "BEEF-vdW": -0.61}, {"member": "R = phenyl", "note": "A ring has leant over, and binds the metal through its own carbons, so its values are unlike an upright layer's, which in BEEF-vdW is often the lower. A proton has passed between the cell's heads, which hold 0 and 2 acidic H, so the equation gives only their average form.", "rev-vdW-DF2": -0.53, "r²SCAN+rVV10": -0.57, "optB88-vdW": -0.49, "BEEF-vdW": -0.37}, {"member": "R = benzyl", "rev-vdW-DF2": -2.19, "r²SCAN+rVV10": -2.28, "optB88-vdW": -2.16, "BEEF-vdW": -2.04}, {"member": "R = octyl", "rev-vdW-DF2": -1.8, "r²SCAN+rVV10": -1.9, "optB88-vdW": -1.78, "BEEF-vdW": -1.68}, {"member": "R = 1H,1H,2H,2H-perfluorodecyl", "rev-vdW-DF2": -0.32, "r²SCAN+rVV10": -0.4, "optB88-vdW": -0.28, "BEEF-vdW": -0.18}, {"member": "R = 11-aminoundecyl", "rev-vdW-DF2": -1.89, "r²SCAN+rVV10": -1.97, "optB88-vdW": -1.86, "BEEF-vdW": -1.76}, {"member": "R = 11-hydroxyundecyl", "rev-vdW-DF2": -2.49, "r²SCAN+rVV10": -2.6, "optB88-vdW": -2.46, "BEEF-vdW": -2.34}, {"member": "R = undec-10-enyl", "rev-vdW-DF2": -1.6, "r²SCAN+rVV10": -1.68, "optB88-vdW": -1.58, "BEEF-vdW": -1.47}, {"member": "R = undecyl", "rev-vdW-DF2": -1.66, "r²SCAN+rVV10": -1.74, "optB88-vdW": -1.63, "BEEF-vdW": -1.53}, {"member": "R = 12,12,12-trifluorododecyl", "rev-vdW-DF2": -0.88, "r²SCAN+rVV10": -0.96, "optB88-vdW": -0.85, "BEEF-vdW": -0.75}, {"member": "R = biphenyl-4-yl", "rev-vdW-DF2": -1.86, "r²SCAN+rVV10": -1.96, "optB88-vdW": -1.84, "BEEF-vdW": -1.74}, {"member": "R = dodecyl", "rev-vdW-DF2": -1.73, "r²SCAN+rVV10": -1.81, "optB88-vdW": -1.69, "BEEF-vdW": -1.6}, {"member": "R = octadecyl", "rev-vdW-DF2": -1.71, "r²SCAN+rVV10": -1.79, "optB88-vdW": -1.69, "BEEF-vdW": -1.59}], "agreement": {"margin": 0.3, "all methods": {"on_each_member's_sign": {"agree": 14, "disagree": 0, "too_close_to_tell": 2}, "on_each_pair's_order": {"agree": 80, "disagree": 0, "too_close_to_tell": 40}}, "r²SCAN+rVV10 against rev-vdW-DF2": {"on_each_member's_sign": {"agree": 15, "disagree": 0, "too_close_to_tell": 1}, "on_each_pair's_order": {"agree": 82, "disagree": 0, "too_close_to_tell": 38}, "mean_difference": -0.0894, "mean_absolute_difference_as_percent_of_the_mean_size": 6.1, "mean_absolute_difference_in_changes_between_members_as_percent_of_their_mean_size": 3.2}, "optB88-vdW against rev-vdW-DF2": {"on_each_member's_sign": {"agree": 14, "disagree": 0, "too_close_to_tell": 2}, "on_each_pair's_order": {"agree": 82, "disagree": 0, "too_close_to_tell": 38}, "mean_difference": 0.0281, "mean_absolute_difference_as_percent_of_the_mean_size": 1.9, "mean_absolute_difference_in_changes_between_members_as_percent_of_their_mean_size": 1.3}, "BEEF-vdW against rev-vdW-DF2": {"on_each_member's_sign": {"agree": 14, "disagree": 0, "too_close_to_tell": 2}, "on_each_pair's_order": {"agree": 80, "disagree": 0, "too_close_to_tell": 40}, "mean_difference": 0.139, "mean_absolute_difference_as_percent_of_the_mean_size": 9.4, "mean_absolute_difference_in_changes_between_members_as_percent_of_their_mean_size": 2.6}}}]}